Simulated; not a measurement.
{"formula": "CoSc6Se5", "space_group": "C2/m", "property": "orbital make-up of the electronic states", "method": {"name": "r²SCAN, with Löwdin's projections of the states", "program": "our DFT code", "known_error": "In our tests on 61 crystals, our DFT code and VASP agreed within 0.05 eV on a centre and 1 point on a share nine times in ten, but another choice of orbitals often changes a share by 10 to 60% of itself, and typically moves a centre by 0.1 eV, or by 0.3 for an early metal's d and 0.7 for a metal's p."}, "notes": ["Our DFT code projects the states on free atoms' orbitals, made orthogonal by Löwdin's method, and our own script averages over energy, so counts and shares are approximate.", "A shell's centre is the mean energy of the middle 80% of its filled states, over all its element's atoms, and its marks are the means around their 10% and 90% points. Its count includes its share of the bonds, so a formally empty shell has one too.", "Energies are from the Fermi level, and states are counted down to −12 eV, or −17 for Sc 3d and Se 4p. A shell may have gaps between its marks, so its centre is a mean and needn't be a level. Weight in a distant band can pull a mark far out, and the centre too.", "Densities of states are of both spins, and are converged to about 5%, except beside narrow peaks and in dips. Those at the Fermi level are averaged over about 0.1 eV, so beside a steep edge they take in its tail.", "The rest of the states lies in shells that aren't named, such as most elements' outer s, or in no orbital, as between the atoms. Most metals' empty p shells aren't projected on, so their neighbours' counts and shares take in part of that weight.", "The d shell of Sc is wide enough to take in part of the neighbours' states, so its weight in the filled states and at the Fermi level can be too high.", "These states are calculated without spin–orbit coupling, which would split Se 4p.", "The remaining notes are on the crystal's structure and ground state.", "r²SCAN can give a metal moments that are too large, or that the real one lacks, and can choose the wrong order."], "values": {"filled_shells": {"Co 3d": {"electrons_per_atom": 7.9, "centre_eV": -1.98, "lower_mark_eV": -2.3, "upper_mark_eV": -1.8}, "Sc 3d": {"electrons_per_atom": 1.9, "centre_eV": -2.6, "lower_mark_eV": -7.2, "upper_mark_eV": -0.3}, "Se 4p": {"electrons_per_atom": 4.8, "centre_eV": -4.48, "lower_mark_eV": -5.9, "upper_mark_eV": -3.1}}, "states_at_the_fermi_level_per_eV_per_atom": 0.21, "mean_states_per_eV_per_atom_in_ranges_from_the_fermi_level": {"−1.5 to 0 eV": 0.28, "−0.3 to 0 eV": 0.4, "0 to 0.3 eV": 0.31, "0 to 1.5 eV": 0.56}, "shares_at_the_fermi_level_percent": {"Sc 3d": 75, "Se 4p": 5, "Co 3d": 4, "the rest": 16}, "states_at_the_fermi_level_per_eV_per_atom_of_its_element": {"Co 3d": 0.098, "Sc 3d": 0.31, "Se 4p": 0.025}}, "structure": {"cell": {"a": 6.715, "b": 11.639, "c": 6.7, "beta": 110.04}, "sites": [["Co", "2a", 0, 0, 0], ["Sc", "4i", 0.2219, 0, 0.7684], ["Sc", "8j", 0.2196, 0.1488, 0.223], ["Se", "2d", 0, 0.5, 0.5], ["Se", "4g", 0, 0.335, 0], ["Se", "4h", 0, 0.1749, 0.5]], "relaxed_in": "r²SCAN", "starting_structure": "a guess, made by putting other elements into another crystal's structure, and relaxing or resizing it with learned potentials"}, "ground_state": {"method": "r²SCAN", "program": "our DFT code", "energy_above_hull_meV_per_atom": 0, "magnetic_order": "antiferromagnetic"}, "notes_on_the_results": {"notes": ["Within 1.5 eV of the Fermi level the density of states, per eV and atom and averaged over about 0.1 eV, is highest (1.44) at the upper end of that range. Unaveraged, it is under 0.002, as in a gap or a very light band, from about −1.65 to −0.85 eV."]}, "run_times": {"this_property": ["Our DFT code, r²SCAN single point with density of states (24 atoms, 108 k-points, 864-point k-mesh for the density of states, spin-polarised): 3.4 min on 16 vCPUs (AMD EPYC)."]}}